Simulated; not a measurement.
{"material": "Fm-3m MgO(100) on Cmc2₁ Al₄CO₄(010)", "family": "junctions of semiconductors and insulators", "design": {"substrate": "Al4CO4", "film": "MgO", "fit": 1}, "method": "One abrupt interface between two stoichiometric slabs in vacuum, at 0 K, with the film strained to the substrate. Indices are on the axes of each space group's standard setting. Each crystal was relaxed beforehand in r²SCAN+rVV10 in VASP. The learned potential PET-MAD ranked its faces and endings, and with D3 chose the arrangement, and but for magnetic metals and some other magnets set the film's thinning and inner displacements and each slab's far face, which DFT holds as they are. r²SCAN+rVV10 in our DFT code (PAW, 480 eV, dipole correction) relaxed up to 6 Å on each side of the interface, and the same atoms of each slab alone, for up to three pairs of endings. The values are those of the pair with the highest work of separation less the cost of its two cuts, which is the potential's less what the bare slabs gain in DFT. Band edges are those of the unstrained bulk crystals in HSE06, plus any spin–orbit shift from r²SCAN in VASP, lined up by the atoms' potentials in each slab's middle, and followed to the interface along any field there.", "check_against_measurements": {"summary": "The valence offsets were compared with published measurements on 103 pairs, whatever face was measured, and the conduction offsets on 40, many of them derived from measured gaps. They were 0.91 and 0.93 eV off (root mean square). Half of the valence offsets were within 0.38 eV, but 19 missed by over 1 eV, and the worst by 3.9 eV. Sorted afterwards, those with a face that is said to be made neutral by a partly filled plane, or with a warning of a field, did no better than predicting no change, and those with a gap of over 6 eV were about 1.2 eV off. The work and the dipole are unchecked. About a fifth of the library was added after this comparison: most of its magnets, ordered alloys and semimetals, every crystal of over 24 atoms, and those with Pr, Nd or a noble gas.", "properties": {"valence offset": {"bar": "missed, with a mean error in a change of 0.92 eV, against a bar of 0.35 and 1.76 for predicting no change", "least_change_taken_as_resolved": "0.95 eV"}, "conduction offset": {"bar": "missed, with a mean error in a change of 0.70 eV, against a bar of 0.35 and 1.42 for predicting no change", "least_change_taken_as_resolved": "0.95 eV"}}}, "known_limit": "Our DFT code often warns that a k-mesh, which is shifted off Γ, lacks the crystal's symmetry. For 107 bulk crystals with that warning, the HSE06 gaps were within 0.1 eV of VASP's. Its effect on the slabs is untested.", "warnings": ["Nothing tests how far the two crystals would react in time, or whether this interface could be grown. Other faces, endings or oxygen contents can give very different values."], "substrate": {"formula": "Al4CO4", "space_group": "Cmc2_1", "lattice_lengths_A": [5.732, 8.5, 9.073], "face": "(010)", "cells_in_the_ending": 1, "outer_planes_before_relaxing": "O, Al₂C at 1.1 Å, Al at 1.7 Å, AlO₃ at 2.1 Å", "on_the_relaxed_bare_face": "each element's outermost atom lies at a depth of 0.0 Å for O, 0.5 Å for C and 0.8 Å for Al", "hse06_gap_eV": 5.21, "r2scan_rvv10_gap_without_spin_orbit_coupling_eV": 4.27, "spin_orbit_coupling_included": false, "bare_ionisation_energy_eV": 8.25, "bare_electron_affinity_eV": 3.04}, "film": {"formula": "MgO", "space_group": "Fm-3m", "lattice_lengths_A": [4.185, 4.185, 4.185], "face": "(100)", "cells_in_the_ending": 1, "outer_planes_before_relaxing": "MgO, MgO at 2.1 Å", "on_the_relaxed_bare_face": "each element's outermost atom lies at a depth of 0.0 Å for O and 0.0 Å for Mg", "note": "The lattice lengths are the unstrained crystal's, and the bare levels the strained film's.", "hse06_gap_eV": 6.69, "r2scan_rvv10_gap_without_spin_orbit_coupling_eV": 5.78, "spin_orbit_coupling_included": false, "bare_ionisation_energy_eV": 6.28, "bare_electron_affinity_eV": -0.41}, "fit": "6 cells of MgO(100) on 1 of Al₄CO₄(010), with [011] along [100], in 52.0 Å² and 198 atoms; the film is strained by +2.2% and −3.1% in the plane and +0.4% along its normal", "values": {"valence_offset_eV": 0.53, "conduction_offset_eV": 2.01, "work_of_separation_J_per_m2": 0.72, "shortest_distance_across_A": 1.89, "interface_dipole_eV": -1.44, "alignment": "staggered (type II), with the lower conduction edge in Al₄CO₄ and the higher valence edge in MgO"}, "standard_errors": {}, "definitions": {"valence_offset_eV": "The film's valence edge less the substrate's.", "conduction_offset_eV": "The film's conduction edge less the substrate's.", "work_of_separation_J_per_m2": "The energy to part the interface into two relaxed slabs, with the film still strained.", "shortest_distance_across_A": "The shortest distance between an atom of the substrate and one of the film.", "interface_dipole_eV": "How far joining raises the film's levels against the substrate's, from where a common vacuum level puts them."}, "search": ["the learned potential PET-MAD, with D3's dispersion, relaxed 32 placings, and has a work of separation of 0.83 J/m² for this one", "Al₄CO₄ ends, before relaxing and in one cell of its face, in O, Al₂C at 1.1 Å, Al at 1.7 Å, AlO₃ at 2.1 Å", "MgO ends, before relaxing and in one cell of its face, in MgO, MgO at 2.1 Å"], "other_endings": [], "bonding": "shortest distance across 1.89 Å (O–Al, the film's atom first); contacts within 1.17 times their covalent radii and 0.7 Å of both atoms' shortest: O–Al 1.9 per nm² at 1.89 Å, Mg–O 1.9 per nm² at 1.99 Å, Mg–C 1.9 per nm² at 2.27 Å", "structure": {"cell_A": [[5.732, 0.0, 0.0], [0.0, 9.073, 0.0], [0.0, 0.0, 53.76]], "symbols": "O C Al Al Al O O Al O O Al O O Al Al Al O C C O Al Al Al O O Al O O Al O O Al Al Al O C C O Al Al Al O O Al O O Al O O Al Al Al O C C O Al Al Al O O Al O O Al O O Al Al Al O C C O Al Al Al O O Al O O Al O O Al Al Al C O Mg O Mg O Mg O Mg O Mg O Mg O Mg O Mg O Mg O Mg O Mg O Mg O Mg O Mg O Mg O Mg O Mg O Mg O Mg O Mg O Mg O Mg O Mg O Mg O Mg O Mg O Mg O Mg O Mg O Mg O Mg O Mg O Mg O Mg O Mg O Mg O Mg O Mg O Mg O Mg O Mg O Mg O Mg O Mg O Mg O Mg O Mg O Mg O Mg O Mg O Mg O Mg O Mg O Mg O", "substrate_atoms": 90, "positions_from_the_learned_potential_A": [[2.86, 0.69, 6.84], [5.73, 2.74, 7.35], [4.2, 1.73, 7.62], [1.53, 1.73, 7.62], [2.86, 8.58, 8.29], [4.37, 0.25, 8.72], [1.36, 0.25, 8.72], [0.0, 4.03, 8.66], [2.86, 2.65, 8.45], [2.86, 7.09, 9.27], [5.73, 9.03, 9.73], [1.37, 4.74, 9.56], [4.36, 4.73, 9.56], [2.86, 3.7, 9.84], [1.55, 6.36, 10.34], [4.18, 6.36, 10.34], [5.73, 1.39, 10.78], [5.73, 7.39, 10.74], [2.86, 2.95, 11.63], [2.86, 5.92, 11.55], [1.32, 1.9, 11.92], [4.41, 1.9, 11.92], [0.0, 8.34, 12.44], [1.46, 0.3, 12.75], [4.27, 0.3, 12.75], [2.87, 4.53, 12.79], [0.0, 2.71, 12.81], [0.0, 7.24, 13.8], [2.87, 9.06, 13.82], [4.27, 4.84, 13.87], [1.46, 4.84, 13.87], [0.0, 3.8, 14.17], [4.42, 6.43, 14.71], [1.31, 6.43, 14.71], [2.87, 1.41, 14.95], [2.87, 7.48, 14.96], [0.0, 2.94, 15.9], [0.0, 5.94, 15.91], [4.18, 1.9, 16.16], [1.55, 1.9, 16.16], [2.87, 8.34, 16.69], [4.33, 0.3, 17.0], [1.4, 0.3, 17.0], [0.0, 4.53, 17.04], [2.87, 2.71, 17.06], [2.87, 7.24, 18.05], [0.0, 9.06, 18.07], [1.4, 4.84, 18.12], [4.33, 4.84, 18.12], [2.87, 3.8, 18.42], [1.55, 6.43, 18.96], [4.18, 6.43, 18.96], [0.0, 1.41, 19.2], [0.0, 7.48, 19.21], [2.87, 2.94, 20.15], [2.87, 5.94, 20.16], [1.31, 1.9, 20.41], [4.42, 1.9, 20.41], [0.0, 8.34, 20.94], [1.46, 0.3, 21.25], [4.27, 0.3, 21.25], [2.87, 4.53, 21.29], [0.0, 2.71, 21.31], [0.0, 7.24, 22.3], [2.87, 9.06, 22.32], [4.27, 4.84, 22.37], [1.46, 4.84, 22.37], [0.01, 3.79, 22.65], [4.39, 6.44, 23.16], [1.3, 6.43, 23.22], [2.94, 1.42, 23.5], [2.85, 7.49, 23.51], [0.08, 2.88, 24.38], [5.65, 5.97, 24.35], [4.28, 1.82, 24.69], [1.65, 1.85, 24.72], [3.0, 8.21, 25.32], [4.48, 0.2, 25.46], [1.54, 0.23, 25.53], [0.14, 4.54, 25.38], [2.99, 2.56, 25.76], [3.15, 7.21, 26.8], [0.13, 8.57, 26.3], [1.74, 5.01, 25.88], [4.7, 4.71, 26.68], [3.06, 4.08, 26.62], [1.7, 6.26, 27.27], [4.4, 6.25, 27.81], [0.23, 7.33, 27.62], [2.72, 5.01, 28.1], [2.94, 1.74, 46.91], [4.38, 0.22, 46.92], [4.38, 0.22, 44.82], [2.94, 1.74, 44.8], [0.08, 7.79, 42.72], [4.38, 0.22, 42.7], [4.38, 0.22, 40.62], [2.95, 7.79, 40.62], [2.95, 1.74, 38.52], [4.38, 0.22, 38.52], [4.38, 0.22, 36.41], [0.08, 1.74, 36.41], [2.95, 1.73, 34.31], [4.38, 0.22, 34.34], [4.4, 0.21, 32.2], [2.95, 1.73, 32.25], [2.95, 1.73, 30.15], [4.37, 0.23, 30.11], [2.94, 7.78, 46.91], [4.38, 6.27, 46.92], [4.38, 6.27, 44.82], [2.94, 7.78, 44.8], [0.08, 4.76, 42.72], [4.38, 6.27, 42.7], [4.38, 6.27, 40.62], [2.95, 4.76, 40.62], [2.95, 7.79, 38.52], [4.38, 6.27, 38.52], [4.38, 6.27, 36.41], [0.08, 7.79, 36.41], [2.95, 7.79, 34.31], [4.38, 6.27, 34.34], [4.39, 6.29, 32.25], [2.97, 7.77, 32.22], [2.92, 7.84, 30.14], [4.36, 6.25, 29.72], [2.94, 4.76, 46.91], [4.38, 3.25, 46.92], [4.38, 3.25, 44.82], [2.94, 4.76, 44.8], [0.08, 1.74, 42.72], [4.38, 3.25, 42.7], [4.38, 3.25, 40.62], [2.95, 1.74, 40.62], [2.95, 4.76, 38.52], [4.38, 3.25, 38.52], [4.38, 3.25, 36.41], [0.08, 4.76, 36.41], [2.95, 4.76, 34.31], [4.38, 3.25, 34.33], [4.37, 3.25, 32.21], [2.96, 4.78, 32.21], [2.9, 4.71, 30.05], [4.38, 3.24, 30.12], [0.08, 1.74, 46.91], [1.51, 0.22, 46.92], [1.51, 0.22, 44.82], [0.08, 1.74, 44.8], [2.95, 7.79, 42.72], [1.51, 0.22, 42.7], [1.52, 0.22, 40.62], [0.08, 7.79, 40.62], [0.08, 1.74, 38.52], [1.52, 0.22, 38.52], [1.52, 0.22, 36.41], [2.95, 1.74, 36.41], [0.08, 1.73, 34.31], [1.52, 0.22, 34.33], [1.5, 0.21, 32.21], [0.08, 1.73, 32.25], [0.08, 1.73, 30.15], [1.53, 0.26, 30.13], [0.08, 7.78, 46.91], [1.51, 6.27, 46.92], [1.51, 6.27, 44.82], [0.08, 7.78, 44.8], [2.95, 4.76, 42.72], [1.51, 6.27, 42.7], [1.52, 6.27, 40.62], [0.08, 4.76, 40.62], [0.08, 7.79, 38.52], [1.52, 6.27, 38.52], [1.52, 6.27, 36.41], [2.95, 7.79, 36.41], [0.08, 7.79, 34.31], [1.52, 6.27, 34.33], [1.5, 6.29, 32.2], [0.06, 7.77, 32.25], [0.15, 7.85, 29.8], [1.51, 6.29, 30.2], [0.08, 4.76, 46.91], [1.51, 3.25, 46.92], [1.51, 3.25, 44.82], [0.08, 4.76, 44.8], [2.95, 1.74, 42.72], [1.51, 3.25, 42.7], [1.52, 3.25, 40.62], [0.08, 1.74, 40.62], [0.08, 4.76, 38.52], [1.52, 3.25, 38.52], [1.52, 3.25, 36.41], [2.95, 4.76, 36.41], [0.08, 4.76, 34.31], [1.51, 3.25, 34.32], [1.52, 3.24, 32.22], [0.06, 4.78, 32.22], [0.11, 4.72, 30.16], [1.49, 3.21, 30.16]], "relaxed_positions_A": [[2.86, 0.69, 6.84], [5.73, 2.74, 7.35], [4.2, 1.73, 7.62], [1.53, 1.73, 7.62], [2.86, 8.58, 8.29], [4.37, 0.25, 8.72], [1.36, 0.25, 8.72], [0.0, 4.03, 8.66], [2.86, 2.65, 8.45], [2.86, 7.09, 9.27], [5.73, 9.03, 9.73], [1.37, 4.74, 9.56], [4.36, 4.73, 9.56], [2.86, 3.7, 9.84], [1.55, 6.36, 10.34], [4.18, 6.36, 10.34], [5.73, 1.39, 10.78], [5.73, 7.39, 10.74], [2.86, 2.95, 11.63], [2.86, 5.92, 11.55], [1.32, 1.9, 11.92], [4.41, 1.9, 11.92], [0.0, 8.34, 12.44], [1.46, 0.3, 12.75], [4.27, 0.3, 12.75], [2.87, 4.53, 12.79], [0.0, 2.71, 12.81], [0.0, 7.24, 13.8], [2.87, 9.06, 13.82], [4.27, 4.84, 13.87], [1.46, 4.84, 13.87], [0.0, 3.8, 14.17], [4.42, 6.43, 14.71], [1.31, 6.43, 14.71], [2.87, 1.41, 14.95], [2.87, 7.48, 14.96], [0.0, 2.94, 15.9], [0.0, 5.94, 15.91], [4.18, 1.9, 16.16], [1.55, 1.9, 16.16], [2.87, 8.34, 16.69], [4.33, 0.3, 17.0], [1.4, 0.3, 17.0], [0.0, 4.53, 17.04], [2.87, 2.71, 17.06], [2.87, 7.24, 18.05], [0.0, 9.06, 18.07], [1.4, 4.84, 18.12], [4.33, 4.84, 18.12], [2.87, 3.8, 18.42], [1.55, 6.43, 18.96], [4.18, 6.43, 18.96], [0.0, 1.41, 19.2], [0.0, 7.48, 19.21], [2.87, 2.94, 20.15], [2.87, 5.94, 20.16], [1.31, 1.9, 20.41], [4.42, 1.9, 20.41], [0.0, 8.34, 20.94], [1.46, 0.3, 21.25], [4.27, 0.3, 21.25], [2.87, 4.53, 21.29], [0.0, 2.71, 21.31], [0.0, 7.24, 22.3], [2.87, 9.06, 22.32], [4.27, 4.84, 22.37], [1.46, 4.84, 22.37], [0.01, 3.79, 22.67], [4.39, 6.44, 23.17], [1.3, 6.43, 23.23], [2.94, 1.42, 23.5], [2.85, 7.49, 23.52], [0.08, 2.87, 24.38], [5.66, 5.94, 24.33], [4.27, 1.82, 24.7], [1.65, 1.85, 24.73], [2.99, 8.21, 25.34], [4.46, 0.21, 25.48], [1.53, 0.25, 25.55], [0.15, 4.53, 25.39], [2.99, 2.57, 25.77], [3.13, 7.2, 26.8], [0.12, 8.59, 26.33], [1.74, 5.0, 25.91], [4.71, 4.7, 26.68], [3.07, 4.09, 26.63], [1.7, 6.26, 27.31], [4.38, 6.23, 27.83], [0.2, 7.3, 27.6], [2.74, 5.0, 28.11], [2.94, 1.74, 46.94], [4.37, 0.22, 46.95], [4.37, 0.22, 44.85], [2.94, 1.74, 44.83], [0.08, 7.79, 42.75], [4.37, 0.22, 42.73], [4.38, 0.22, 40.65], [2.94, 7.79, 40.65], [2.94, 1.74, 38.55], [4.38, 0.22, 38.55], [4.38, 0.22, 36.45], [0.08, 1.74, 36.45], [2.95, 1.73, 34.34], [4.38, 0.22, 34.34], [4.39, 0.21, 32.22], [2.95, 1.73, 32.25], [2.95, 1.74, 30.17], [4.37, 0.23, 30.1], [2.94, 7.78, 46.94], [4.37, 6.27, 46.95], [4.37, 6.27, 44.85], [2.94, 7.78, 44.83], [0.08, 4.76, 42.75], [4.37, 6.27, 42.73], [4.38, 6.27, 40.65], [2.94, 4.76, 40.65], [2.94, 7.79, 38.55], [4.38, 6.27, 38.55], [4.38, 6.27, 36.45], [0.08, 7.79, 36.45], [2.94, 7.79, 34.35], [4.38, 6.27, 34.35], [4.39, 6.29, 32.29], [2.97, 7.77, 32.22], [2.92, 7.85, 30.16], [4.36, 6.26, 29.71], [2.94, 4.76, 46.94], [4.37, 3.25, 46.95], [4.37, 3.25, 44.85], [2.94, 4.76, 44.83], [0.08, 1.74, 42.75], [4.37, 3.25, 42.73], [4.38, 3.25, 40.65], [2.94, 1.74, 40.65], [2.94, 4.76, 38.55], [4.38, 3.25, 38.55], [4.38, 3.25, 36.45], [0.08, 4.76, 36.45], [2.94, 4.76, 34.34], [4.38, 3.25, 34.34], [4.37, 3.25, 32.23], [2.96, 4.78, 32.21], [2.9, 4.71, 30.07], [4.38, 3.24, 30.11], [0.07, 1.74, 46.94], [1.51, 0.22, 46.95], [1.51, 0.22, 44.85], [0.07, 1.74, 44.83], [2.94, 7.79, 42.75], [1.51, 0.22, 42.73], [1.51, 0.22, 40.65], [0.08, 7.79, 40.65], [0.08, 1.74, 38.55], [1.51, 0.22, 38.55], [1.51, 0.22, 36.45], [2.94, 1.74, 36.45], [0.08, 1.73, 34.34], [1.51, 0.22, 34.34], [1.49, 0.21, 32.22], [0.07, 1.74, 32.25], [0.07, 1.73, 30.17], [1.53, 0.26, 30.13], [0.07, 7.78, 46.94], [1.51, 6.27, 46.95], [1.51, 6.27, 44.85], [0.07, 7.78, 44.83], [2.94, 4.76, 42.75], [1.51, 6.27, 42.73], [1.51, 6.27, 40.65], [0.08, 4.76, 40.65], [0.08, 7.79, 38.55], [1.51, 6.27, 38.55], [1.51, 6.27, 36.45], [2.94, 7.79, 36.45], [0.08, 7.79, 34.34], [1.51, 6.27, 34.33], [1.5, 6.29, 32.21], [0.06, 7.77, 32.24], [0.14, 7.84, 29.8], [1.51, 6.29, 30.18], [0.07, 4.76, 46.94], [1.51, 3.25, 46.95], [1.51, 3.25, 44.85], [0.07, 4.76, 44.83], [2.94, 1.74, 42.75], [1.51, 3.25, 42.73], [1.51, 3.25, 40.65], [0.08, 1.74, 40.65], [0.08, 4.76, 38.55], [1.51, 3.25, 38.55], [1.51, 3.25, 36.45], [2.94, 4.76, 36.45], [0.08, 4.76, 34.35], [1.51, 3.26, 34.33], [1.52, 3.24, 32.24], [0.06, 4.78, 32.22], [0.11, 4.72, 30.17], [1.49, 3.21, 30.14]], "largest_force_eV_per_A": 0.07}, "run_times": ["structure search with the learned potential PET-MAD and D3 (198 atoms): 396 s on 16 vCPUs (AMD EPYC).", "r²SCAN+rVV10 potentials and edges of a bulk crystal in our DFT code, 2 runs (2 to 18 atoms): 6 to 7 s each on 16 vCPUs (AMD EPYC, Intel Xeon).", "HSE06 band edges of a bulk crystal in our DFT code, 2 runs (2 to 18 atoms): 4 to 10 s each on 16 vCPUs (AMD EPYC).", "r²SCAN+rVV10 relaxation of a slab in our DFT code, 3 runs (90 to 198 atoms): 76 to 600 s each on 16 vCPUs (AMD EPYC, Intel Xeon).", "r²SCAN+rVV10 single point of a slab in our DFT code, 3 runs (90 to 198 atoms): 29 to 272 s each on 16 vCPUs (AMD EPYC, Intel Xeon)."]}